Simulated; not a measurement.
{"formula": "FrK3H4", "space_group": "I4/mmm", "property": "effective masses", "method": {"name": "r²SCAN+rVV10 without spin–orbit coupling or phonons, as the bare bands' conductivity masses, averaged over each edge's carriers at 300 K", "program": "The DFT code and BoltzTraP2 26.3.1", "known_error": "In our tests against HSE06 with spin–orbit coupling, r²SCAN's mean masses were 8% off for the electrons of 12 semiconductors and 13% off for the holes of nine, which were mostly too light."}, "notes": ["A carrier's mass is the harmonic mean over directions.", "The distance to the next band is the least at one k-point, among the states within 0.1 eV of the edge.", "Spin–orbit coupling on its heavy atoms can change the masses markedly.", "Coordinates of k are in the reciprocal axes of the conventional cell.", "The remaining notes are on the crystal's structure and ground state.", "Nearly all the compounds of Fr from which the hull is built are copies of like elements' compounds, so a missing competing phase is likelier than usual.", "The gap in r²SCAN+rVV10 is typically 20 to 30% too narrow, by our tests.", "With spin–orbit coupling a gap in r²SCAN+rVV10 is usually too narrow, so it needn't be nearer the real one than the gap without."], "values": {"electron_mass_mₑ": 0.53, "electron_masses_by_direction_mₑ": {"in the ab plane": 0.54, "along c": 0.52}, "electron_density_of_states_mass_mₑ": 0.87, "effective_density_of_conduction_states_at_300_K_per_cm3": 2e+19, "conduction_bottom_at": "zone-boundary point k = (0.5, 0.5, 0)", "distance_to_the_next_conduction_band_eV": 0.43, "hole_mass_mₑ": 0.99, "hole_masses_by_direction_mₑ": {"in the ab plane": 0.78, "along c": 2.1}, "hole_density_of_states_mass_mₑ": 1.6, "effective_density_of_valence_states_at_300_K_per_cm3": 4.9e+19, "valence_top_at": "zone-boundary point k = (0.5, 0.5, 0)", "distance_to_the_next_valence_band_eV": 0.08}, "structure": {"cell": {"a": 5.929, "c": 11.635}, "sites": [["Fr", "2a", 0, 0, 0], ["K", "2b", 0, 0, 0.5], ["K", "4d", 0, 0.5, 0.25], ["H", "4c", 0, 0.5, 0], ["H", "4e", 0, 0, 0.2698]], "relaxed_in": "r²SCAN+rVV10", "starting_structure": "a guess, made by putting other elements into another crystal's structure, with its cell estimated from like compounds, by learned potentials and a fit to DFT's volumes"}, "ground_state": {"method": "r²SCAN+rVV10", "program": "dft", "energy_above_hull_meV_per_atom": 42, "magnetic_order": "none"}, "run_times": {"this_property": ["r²SCAN+rVV10 single point with band energies, 2 runs (8 atoms, 75 k-points): 17 s (bands at 30 k-points) and 19 s (bands at 63 k-points) on 4 vCPUs (Intel Xeon).", "r²SCAN+rVV10 single point with band energies, 4 runs (8 atoms, 75 k-points): from 8 s (bands at 123 k-points) to 23 s (bands at 320 k-points) on 16 vCPUs (Intel Xeon), summing to 56 s.", "BoltzTraP2, band interpolation and Boltzmann transport (8 atoms, 4 bands, 449 irreducible k-points): 17 s on 4 vCPUs (AMD EPYC).", "Together these used 18 vCPU-minutes."]}}